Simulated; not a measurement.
{"formula": "Ti4IrBi2", "space_group": "I4/mcm", "property": "plasma frequency and Fermi velocity", "method": {"name": "r²SCAN", "program": "The DFT code and BoltzTraP2 26.3.1", "known_error": "In our tests on 28 metals, its plasma frequencies missed the measured ones by 13% in the median and were mostly too high, most of all in the magnets Fe and FeSn, at 1.7 and 2.6 times the measured."}, "notes": ["BoltzTraP2 interpolated the bands from 350 irreducible k-points. The sums over the Fermi surface are at 300 K, without spin–orbit coupling, averaged over magnetic domains. The plasma frequency is Drude's, unscreened. All electrons are taken to have one mean free path λ, which isn't calculated. Correlations that make electrons heavier are left out.", "These are the figures of the magnetic order that is given, and can change much with that order.", "The remaining notes are on the crystal's structure and ground state.", "r²SCAN can give a metal moments that are too large, or that the real one lacks, and can choose the wrong order."], "caution": "The crystal's structure or ground state is in some doubt; see the notes after the results.", "values": {"plasma_frequency_eV": 1.57, "rms_fermi_velocity_1e5_m_per_s": 2.3, "resistivity_times_mean_free_path_1e-16_ohm_m2": 48.3, "lowest_plasma_frequency_eV": 0.98, "highest_plasma_frequency_eV": 2.33, "resistivity_times_mean_free_path_along_best_axis_1e-16_ohm_m2": 21.3, "resistivity_times_mean_free_path_along_worst_axis_1e-16_ohm_m2": 132}, "structure": {"cell": {"a": 10.585, "c": 5.13}, "sites": [["Ti", "16k", 0.0839, 0.2009, 0], ["Ir", "4a", 0, 0, 0.25], ["Bi", "8h", 0.1415, 0.6415, 0]], "relaxed_in": "r²SCAN", "starting_structure": "a guess, made by putting other elements into another crystal's structure, and relaxing or resizing it with learned potentials"}, "ground_state": {"method": "r²SCAN", "program": "dft", "energy_above_hull_meV_per_atom": 0, "magnetic_order": "antiferromagnetic"}, "notes_on_the_results": {"notes": ["The plasma frequency is 0.98 eV in the ab plane and 2.33 along c, with a root mean square of 1.57. On their own k-mesh, these sums have 0.36 states per eV and atom at the Fermi level.", "The resistivity times λ is 132 × 10⁻¹⁶ Ω m² in the ab plane and 21.3 along c, with a harmonic mean of 48.3.", "The remaining notes are on the crystal's structure and ground state.", "In its magnetic order, a distortion shifts atoms by up to 0.02 Å, which is averaged out in the structure that is given."]}, "run_times": {"this_property": ["r²SCAN single point with band energies, 5 runs (14 atoms, 320 k-points, spin-polarised): from 46 s (bands at 59 k-points) to 2.2 min (bands at 320 k-points) on 16 vCPUs (AMD EPYC), summing to 7.8 min.", "BoltzTraP2, band interpolation and Boltzmann transport, 3 runs (14 atoms, 14 bands): from 4 s (59 irreducible k-points) to 4 s (350 irreducible k-points) on 4 vCPUs (AMD EPYC), summing to 12 s.", "Together these used 2.1 vCPU-hours."]}}